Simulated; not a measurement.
{"formula": "CsAuP2S7", "space_group": "C2/c", "property": "band gap", "method": {"name": "HSE06, without phonons or spin–orbit coupling, but for the values that name the coupling", "program": "dft", "known_error": "In our tests on 150 semiconductors to which it gave 1 to 4 eV, HSE06 missed the measured gap by 0.3 eV on average, and was up to about 1 eV too narrow in ionic ones."}, "notes": ["The change that spin–orbit coupling makes to the gap is from HSE06 made self-consistent with it.", "Coordinates of k are in the reciprocal axes of the conventional cell."], "structure": {"cell": {"a": 8.433, "b": 9.241, "c": 14.744, "beta": 89.98}, "sites": [["Cs", "4e", 0, 0.2698, 0.25], ["Au", "4c", 0.25, 0.25, 0], ["P", "8f", 0.0137, 0.1631, 0.6358], ["S", "4e", 0, 0.6932, 0.25], ["S", "8f", 0.0174, 0.3111, 0.5306], ["S", "8f", 0.1901, 0.029, 0.6492], ["S", "8f", 0.2031, 0.0682, 0.8905]], "relaxed_in": "r²SCAN+rVV10", "starting_structure": "a guess, made by putting other elements into another crystal's structure, and relaxing or resizing it with learned potentials"}, "values": {"band_gap_eV": 2.41, "gap_type": "indirect", "valence_top_at": "zone-boundary point k = (0.5, 0.5, 0)", "conduction_bottom_at": "zone-boundary point k = (0, 1, 0)", "least_direct_gap_eV": 2.48, "least_direct_gap_at": "zone-boundary point k = (0, 1, 0)", "band_gap_with_spin_orbit_eV": 2.44, "least_direct_gap_with_spin_orbit_eV": 2.5}, "ground_state": {"method": "r²SCAN+rVV10", "program": "dft", "energy_above_hull_meV_per_atom": 0, "band_gap_eV": 1.69, "band_gap_with_spin_orbit_eV": 1.7, "magnetic_order": "none"}, "run_times": {"this_property": ["HSE06 single point with band energies, 2 runs (22 atoms): 21 s (9 k-points, bands at 3 k-points) and 37 s (16 k-points, bands at 6 k-points) on 16 vCPUs (Intel Xeon).", "HSE06+SOC single point with band energies (22 atoms, 9 k-points, bands at 3 k-points): 2.0 min on 32 vCPUs (Intel Xeon).", "Together these used 81 vCPU-minutes."]}}